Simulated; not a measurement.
{"formula": "LaAu3Ga3", "space_group": "Pmmn", "property": "Bader charges", "method": {"name": "r²SCAN, with Bader's analysis of the density", "program": "our DFT code", "known_error": "In our tests on over 100 crystals, our DFT code's and VASP's mean charges of an element differed by 0.01 e in the median, and by about 0.3 e at most, in perchlorates, where our DFT code's match a calculation with all the electrons."}, "notes": ["Sites are numbered by element in the order of the structure's list, and are given only where an element's atoms differ by 0.05 e or more.", "A Bader charge is not an oxidation state: in a salt it's usually smaller, and in an alloy it also counts how the atoms share the space.", "Our own script averages the atoms' charges, and gives any maximum of the density on a bond between two like atoms of a non-metal or metalloid to those atoms.", "Electrons between the atoms, as in an electride, count as an atom's unless the density has a maximum there.", "The values leave out spin–orbit coupling."], "values": {"mean_charges_e": {"La": 1.65, "Au": -0.95, "Ga": 0.4}, "charges_of_unlike_sites_e": {"Au1": -1.18, "Au2": -0.84, "Ga1": 0.58, "Ga2": 0.31}, "mean_basin_volumes_Å3": {"La": 21.8, "Au": 23.6, "Ga": 15.1}}, "structure": {"origin_choice": 2, "cell": {"a": 4.52, "b": 6.969, "c": 8.745}, "sites": [["La", "2a", 0.25, 0.25, 0.2479], ["Au", "2b", 0.25, 0.75, 0.0685], ["Au", "4e", 0.25, 0.019, 0.5989], ["Ga", "2b", 0.25, 0.75, 0.3781], ["Ga", "4e", 0.25, 0.0526, 0.8895]], "relaxed_in": "r²SCAN", "starting_structure": "a guess, made by putting other elements into another crystal's structure, and relaxing or resizing it with learned potentials"}, "ground_state": {"method": "r²SCAN", "program": "our DFT code", "energy_above_hull_meV_per_atom": 0, "magnetic_order": "none"}, "run_times": {"this_property": ["Our DFT code, r²SCAN single point with Bader charges (14 atoms, 320 k-points): 18 s on 16 vCPUs (AMD EPYC)."]}}